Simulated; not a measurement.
{"material": "I4/mmm Bi₂O₂Se(101) on Pc Ag₂ZnSiS₄(010)", "family": "junctions of semiconductors and insulators", "design": {"substrate": "Ag2ZnSiS4", "film": "Bi2O2Se", "fit": 1}, "method": "One abrupt interface between two stoichiometric slabs in vacuum, at 0 K, with the film strained to the substrate. Indices are on the axes of each space group's standard setting. Each crystal was relaxed beforehand in r²SCAN+rVV10 in VASP. The learned potential PET-MAD ranked its faces and endings, and with D3 chose the arrangement, and but for magnetic metals and some other magnets set the film's thinning and inner displacements and each slab's far face, which DFT holds as they are. r²SCAN+rVV10 in our DFT code (PAW, 480 eV, dipole correction) relaxed up to 6 Å on each side of the interface, and the same atoms of each slab alone, for up to three pairs of endings. The values are those of the pair with the highest work of separation less the cost of its two cuts, which is the potential's less what the bare slabs gain in DFT. Band edges are those of the unstrained bulk crystals in HSE06, plus any spin–orbit shift, lined up by the atoms' potentials in each slab's middle, and followed to the interface along any field there. The spin–orbit shifts of Bi₂O₂Se are HSE06's own, on that build. They're how far the whole zone's edges move, against the mean potential, when the coupling is turned on. The spin–orbit shifts of Ag₂ZnSiS₄ are from r²SCAN in VASP.", "check_against_measurements": {"summary": "The valence offsets were compared with published measurements on 103 pairs, whatever face was measured, and the conduction offsets on 40, many of them derived from measured gaps. They were 0.91 and 0.93 eV off (root mean square). Half of the valence offsets were within 0.38 eV, but 19 missed by over 1 eV, and the worst by 3.9 eV. Sorted afterwards, those with a face that is said to be made neutral by a partly filled plane, or with a warning of a field, did no better than predicting no change, and those with a gap of over 6 eV were about 1.2 eV off. The work and the dipole are unchecked. About a fifth of the library was added after this comparison: most of its magnets, ordered alloys and semimetals, every crystal of over 24 atoms, and those with Pr, Nd or a noble gas.", "properties": {"valence offset": {"bar": "missed, with a mean error in a change of 0.92 eV, against a bar of 0.35 and 1.76 for predicting no change", "least_change_taken_as_resolved": "0.95 eV"}, "conduction offset": {"bar": "missed, with a mean error in a change of 0.70 eV, against a bar of 0.35 and 1.42 for predicting no change", "least_change_taken_as_resolved": "0.95 eV"}}}, "known_limit": "Our DFT code often warns that a k-mesh, which is shifted off Γ, lacks the crystal's symmetry. For 107 bulk crystals with that warning, the HSE06 gaps were within 0.1 eV of VASP's. Its effect on the slabs is untested.", "warnings": ["Nothing tests how far the two crystals would react in time, or whether this interface could be grown. Other faces, endings or oxygen contents can give very different values."], "caution": "Some of these results are doubtful; see the notes after them.", "substrate": {"formula": "Ag2ZnSiS4", "space_group": "Pc", "lattice_lengths_A": [6.402, 6.529, 10.095], "face": "(010)", "cells_in_the_ending": 1, "outer_planes_before_relaxing": "AgZnS₂, SiS at 1.0 Å, AgS at 1.3 Å", "on_the_relaxed_bare_face": "each element's outermost atom lies at a depth of 0.0 Å for S, 0.9 Å for Ag, 1.1 Å for Zn and 1.1 Å for Si", "hse06_gap_eV": 2.98, "r2scan_rvv10_gap_without_spin_orbit_coupling_eV": 2.24, "spin_orbit_coupling_included": true, "bare_ionisation_energy_eV": 6.68, "bare_electron_affinity_eV": 3.7}, "film": {"formula": "Bi2O2Se", "space_group": "I4/mmm", "lattice_lengths_A": [3.884, 3.884, 12.224], "face": "(101)", "cells_in_the_ending": 1, "outer_planes_before_relaxing": "Bi, O at 0.4 Å, Se at 1.3 Å, O at 2.2 Å", "on_the_relaxed_bare_face": "each element's outermost atom lies at a depth of 0.0 Å for Bi, 0.2 Å for O and 1.0 Å for Se", "note": "The lattice lengths are the unstrained crystal's, and the bare levels the strained film's.", "hse06_gap_eV": 0.86, "r2scan_rvv10_gap_without_spin_orbit_coupling_eV": 0.85, "spin_orbit_coupling_included": true, "bare_ionisation_energy_eV": 4.83, "bare_electron_affinity_eV": 3.98}, "fit": "4 cells of Bi₂O₂Se(101) on 2 of Ag₂ZnSiS₄(010), with [010] along [101], in 100.6 Å² and 216 atoms; the film is strained by +1.3% and −0.3% in the plane and −0.4% along its normal", "values": {"valence_offset_eV": 0.31, "conduction_offset_eV": -1.81, "work_of_separation_J_per_m2": 0.53, "shortest_distance_across_A": 1.94, "interface_dipole_eV": -1.54, "alignment": "straddling (type I), with the lower conduction edge in Bi₂O₂Se and the higher valence edge in Bi₂O₂Se"}, "standard_errors": {}, "definitions": {"valence_offset_eV": "The film's valence edge less the substrate's.", "conduction_offset_eV": "The film's conduction edge less the substrate's.", "work_of_separation_J_per_m2": "The energy to part the interface into two relaxed slabs, with the film still strained.", "shortest_distance_across_A": "The shortest distance between an atom of the substrate and one of the film.", "interface_dipole_eV": "How far joining raises the film's levels against the substrate's, from where a common vacuum level puts them."}, "search": ["the learned potential PET-MAD, with D3's dispersion, relaxed 32 placings, and has a work of separation of 0.54 J/m² for this one", "Ag₂ZnSiS₄ ends, before relaxing and in one cell of its face, in AgZnS₂, SiS at 1.0 Å, AgS at 1.3 Å", "Bi₂O₂Se ends, before relaxing and in one cell of its face, in Bi, O at 0.4 Å, Se at 1.3 Å, O at 2.2 Å"], "other_endings": [], "bonding": "shortest distance across 1.94 Å (O–Zn, the film's atom first); contacts within 1.17 times their covalent radii and 0.7 Å of both atoms' shortest: O–Zn 2.0 per nm² at 1.94–1.96 Å, O–Ag 1.0 per nm² at 2.41 Å, Bi–S 2.0 per nm² at 2.94 Å, Bi–Ag 1.0 per nm² at 3.34 Å", "structure": {"cell_A": [[-0.065, 7.858, 0.0], [-12.804, 0.0, 0.0], [0.0, 0.0, 53.76]], "symbols": "S Ag S Zn S Si Ag S S Ag Si S Zn S Ag S S Ag S Zn S Si Ag S S Ag Si S Zn S Ag S S Ag S Zn S Si Ag S S Ag Si S Zn S Ag S S Ag S Zn S Si Ag S S Ag Si S Zn S Ag S S Ag S Zn S Si Ag S S Ag Si S Zn S Ag S S Ag S Zn S Si Ag S S Ag Si S Zn S Ag S Bi O Se O Bi Bi O Se O Bi Bi O Se O Bi Bi O Se O Bi Bi O Se O Bi Bi O Se O Bi Bi O Se O Bi Bi O Se O Bi Bi O Se O Bi Bi O Se O Bi Bi O Se O Bi Bi O Se O Bi Bi O Se O Bi Bi O Se O Bi Bi O Se O Bi Bi O Se O Bi Bi O Se O Bi Bi O Se O Bi Bi O Se O Bi Bi O Se O Bi Bi O Se O Bi Bi O Se O Bi Bi O Se O Bi Bi O Se O Bi", "substrate_atoms": 96, "positions_from_the_learned_potential_A": [[-2.71, 6.22, 6.7], [-0.47, 5.83, 7.58], [-2.36, 1.84, 7.03], [-0.25, 1.88, 7.77], [-5.32, 0.06, 7.63], [-3.16, 0.03, 7.84], [-3.05, 4.12, 8.06], [-5.66, 3.83, 8.4], [-2.61, 7.84, 9.93], [-6.47, 7.83, 9.98], [-6.39, 3.99, 10.41], [-2.12, 4.07, 10.47], [-3.21, 5.99, 11.18], [-5.55, 5.76, 11.23], [-3.32, 1.98, 11.24], [-5.81, 2.17, 11.37], [-2.62, 6.13, 13.45], [-0.14, 5.9, 13.59], [-2.35, 1.79, 13.61], [-0.02, 2.03, 13.62], [-5.31, 0.14, 14.38], [-3.19, 0.04, 14.48], [-3.23, 3.93, 14.68], [-5.75, 3.87, 14.85], [-2.59, 7.8, 16.5], [-6.47, 7.86, 16.67], [-6.42, 3.97, 16.88], [-2.14, 4.07, 16.98], [-3.26, 5.96, 17.73], [-5.58, 5.72, 17.75], [-3.31, 1.98, 17.77], [-5.79, 2.2, 17.9], [-2.69, 6.08, 20.01], [-0.22, 6.05, 20.06], [-2.35, 1.7, 20.2], [-0.05, 2.05, 20.12], [-5.31, 0.19, 20.9], [-3.26, 7.82, 21.1], [-3.33, 3.86, 21.13], [-5.84, 4.02, 21.2], [-2.68, 7.58, 23.16], [-6.57, 7.72, 23.1], [-6.4, 4.02, 23.24], [-2.15, 3.81, 23.4], [-3.25, 5.55, 24.47], [-5.52, 5.7, 24.21], [-3.44, 1.78, 24.47], [-5.85, 2.2, 24.13], [-9.11, 6.22, 6.7], [-6.87, 5.83, 7.58], [-8.76, 1.84, 7.03], [-6.65, 1.88, 7.77], [-11.72, 0.06, 7.63], [-9.57, 0.03, 7.84], [-9.45, 4.12, 8.06], [-12.06, 3.83, 8.4], [-9.02, 7.84, 9.93], [-12.87, 7.83, 9.98], [-12.8, 3.99, 10.41], [-8.52, 4.07, 10.47], [-9.61, 5.99, 11.18], [-11.95, 5.76, 11.23], [-9.72, 1.98, 11.24], [-12.21, 2.17, 11.37], [-9.03, 6.13, 13.45], [-6.54, 5.9, 13.59], [-8.75, 1.79, 13.61], [-6.43, 2.03, 13.62], [-11.71, 0.14, 14.38], [-9.59, 0.04, 14.48], [-9.64, 3.93, 14.68], [-12.16, 3.87, 14.85], [-8.99, 7.8, 16.5], [-12.87, 7.86, 16.67], [-12.82, 3.97, 16.88], [-8.54, 4.07, 16.98], [-9.66, 5.96, 17.73], [-11.98, 5.72, 17.75], [-9.71, 1.98, 17.77], [-12.19, 2.2, 17.9], [-9.11, 6.15, 20.03], [-6.65, 6.11, 20.03], [-8.75, 1.82, 20.17], [-6.42, 2.07, 20.14], [-11.73, 0.2, 20.88], [-9.62, 0.09, 21.04], [-9.67, 3.89, 21.31], [-12.19, 3.96, 21.2], [-9.03, 0.08, 23.12], [-0.17, 7.75, 23.1], [-12.81, 3.88, 23.21], [-8.51, 4.4, 23.52], [-9.87, 6.25, 24.55], [-12.08, 5.63, 24.21], [-9.69, 2.32, 24.15], [-12.16, 2.12, 24.21], [-4.48, 3.1, 47.06], [-3.27, 5.15, 46.88], [-12.81, 3.21, 45.97], [-3.59, 3.18, 45.08], [-2.43, 5.14, 44.88], [-5.36, 3.13, 43.49], [-4.1, 5.14, 43.22], [-1.13, 3.17, 42.3], [-4.6, 3.16, 41.38], [-3.43, 5.15, 41.0], [-12.82, 5.1, 39.92], [-5.23, 5.13, 39.54], [-2.3, 3.17, 38.61], [-5.78, 3.16, 37.69], [-4.6, 5.15, 37.31], [-1.19, 5.1, 36.23], [-12.79, 3.17, 35.85], [-3.47, 3.17, 34.92], [-0.57, 5.13, 34.0], [-5.78, 5.15, 33.62], [-2.36, 5.1, 32.54], [-1.16, 3.17, 32.16], [-4.62, 3.15, 31.24], [-1.72, 5.16, 30.31], [-0.42, 3.23, 30.04], [-3.28, 5.23, 28.52], [-2.15, 3.25, 28.37], [-5.7, 3.02, 27.69], [-2.6, 5.46, 26.32], [-0.98, 3.07, 26.43], [-10.86, 1.13, 47.06], [-9.66, 3.18, 46.88], [-6.39, 1.25, 45.97], [-9.98, 1.21, 45.08], [-8.82, 3.17, 44.88], [-11.75, 1.17, 43.49], [-10.49, 3.18, 43.22], [-7.51, 1.2, 42.3], [-10.99, 1.2, 41.38], [-9.82, 3.18, 41.0], [-6.4, 3.13, 39.92], [-11.61, 3.17, 39.54], [-8.69, 1.2, 38.61], [-12.16, 1.2, 37.69], [-10.99, 3.18, 37.31], [-7.57, 3.13, 36.23], [-6.37, 1.2, 35.85], [-9.86, 1.2, 34.92], [-6.95, 3.16, 34.0], [-12.16, 3.18, 33.62], [-8.75, 3.13, 32.54], [-7.54, 1.2, 32.16], [-11.01, 1.22, 31.25], [-8.06, 3.11, 30.3], [-6.77, 1.14, 30.03], [-9.65, 3.05, 28.65], [-8.53, 1.08, 28.38], [-12.08, 1.28, 27.7], [-8.83, 3.1, 26.6], [-7.45, 1.32, 26.4], [-4.51, 7.03, 47.06], [-3.24, 1.22, 46.88], [-12.84, 7.14, 45.97], [-3.62, 7.11, 45.08], [-2.4, 1.21, 44.88], [-5.39, 7.06, 43.49], [-4.07, 1.21, 43.22], [-1.16, 7.1, 42.3], [-4.64, 7.09, 41.38], [-3.4, 1.22, 41.0], [-12.78, 1.17, 39.92], [-5.19, 1.2, 39.54], [-2.33, 7.1, 38.61], [-5.81, 7.09, 37.69], [-4.57, 1.22, 37.31], [-1.15, 1.17, 36.23], [-12.82, 7.1, 35.85], [-3.51, 7.1, 34.92], [-0.53, 1.2, 34.0], [-5.75, 1.22, 33.62], [-2.33, 1.17, 32.54], [-1.19, 7.1, 32.16], [-4.65, 7.08, 31.23], [-1.67, 1.23, 30.3], [-0.41, 7.11, 30.06], [-3.23, 1.26, 28.6], [-2.1, 7.12, 28.39], [-5.78, 7.08, 27.65], [-2.36, 1.23, 26.53], [-1.09, 7.14, 26.41], [-10.9, 5.06, 47.06], [-9.69, 7.11, 46.88], [-6.42, 5.18, 45.97], [-10.01, 5.14, 45.08], [-8.85, 7.1, 44.88], [-11.78, 5.1, 43.49], [-10.52, 7.11, 43.22], [-7.54, 5.13, 42.3], [-11.02, 5.13, 41.38], [-9.85, 7.11, 41.0], [-6.43, 7.06, 39.92], [-11.64, 7.1, 39.54], [-8.72, 5.13, 38.61], [-12.2, 5.13, 37.69], [-11.02, 7.11, 37.31], [-7.61, 7.06, 36.23], [-6.4, 5.13, 35.85], [-9.89, 5.13, 34.92], [-6.98, 7.09, 34.0], [-12.2, 7.11, 33.62], [-8.78, 7.06, 32.54], [-7.58, 5.13, 32.16], [-11.05, 5.15, 31.25], [-8.12, 7.05, 30.33], [-6.8, 5.13, 30.06], [-9.72, 6.95, 28.57], [-8.52, 5.1, 28.46], [-12.19, 5.2, 27.74], [-9.12, 6.67, 26.3], [-7.52, 5.06, 26.45]], "relaxed_positions_A": [[-2.71, 6.22, 6.7], [-0.47, 5.83, 7.58], [-2.36, 1.84, 7.03], [-0.25, 1.88, 7.77], [-5.32, 0.06, 7.63], [-3.16, 0.03, 7.84], [-3.05, 4.12, 8.06], [-5.66, 3.83, 8.4], [-2.61, 7.84, 9.93], [-6.47, 7.83, 9.98], [-6.39, 3.99, 10.41], [-2.12, 4.07, 10.47], [-3.21, 5.99, 11.18], [-5.55, 5.76, 11.23], [-3.32, 1.98, 11.24], [-5.81, 2.17, 11.37], [-2.62, 6.13, 13.45], [-0.14, 5.9, 13.59], [-2.35, 1.79, 13.61], [-0.02, 2.03, 13.62], [-5.31, 0.14, 14.38], [-3.19, 0.04, 14.48], [-3.23, 3.93, 14.68], [-5.75, 3.87, 14.85], [-2.59, 7.8, 16.5], [-6.47, 7.86, 16.67], [-6.42, 3.97, 16.88], [-2.14, 4.07, 16.98], [-3.26, 5.96, 17.73], [-5.58, 5.72, 17.75], [-3.31, 1.98, 17.77], [-5.79, 2.2, 17.9], [-2.68, 6.08, 20.0], [-0.21, 6.04, 20.06], [-2.36, 1.71, 20.18], [-0.06, 2.05, 20.13], [-5.32, 0.18, 20.9], [-3.27, 7.82, 21.1], [-3.31, 3.87, 21.12], [-5.83, 4.01, 21.2], [-2.68, 7.58, 23.15], [-6.55, 7.71, 23.12], [-6.4, 4.0, 23.25], [-2.14, 3.83, 23.4], [-3.27, 5.53, 24.5], [-5.53, 5.69, 24.22], [-3.41, 1.79, 24.43], [-5.84, 2.19, 24.14], [-9.11, 6.22, 6.7], [-6.87, 5.83, 7.58], [-8.76, 1.84, 7.03], [-6.65, 1.88, 7.77], [-11.72, 0.06, 7.63], [-9.57, 0.03, 7.84], [-9.45, 4.12, 8.06], [-12.06, 3.83, 8.4], [-9.02, 7.84, 9.93], [-12.87, 7.83, 9.98], [-12.8, 3.99, 10.41], [-8.52, 4.07, 10.47], [-9.61, 5.99, 11.18], [-11.95, 5.76, 11.23], [-9.72, 1.98, 11.24], [-12.21, 2.17, 11.37], [-9.03, 6.13, 13.45], [-6.54, 5.9, 13.59], [-8.75, 1.79, 13.61], [-6.43, 2.03, 13.62], [-11.71, 0.14, 14.38], [-9.59, 0.04, 14.48], [-9.64, 3.93, 14.68], [-12.16, 3.87, 14.85], [-8.99, 7.8, 16.5], [-12.87, 7.86, 16.67], [-12.82, 3.97, 16.88], [-8.54, 4.07, 16.98], [-9.66, 5.96, 17.73], [-11.98, 5.72, 17.75], [-9.71, 1.98, 17.77], [-12.19, 2.2, 17.9], [-9.09, 6.16, 20.02], [-6.64, 6.09, 20.03], [-8.76, 1.82, 20.16], [-6.42, 2.06, 20.15], [-11.73, 0.19, 20.88], [-9.62, 0.09, 21.05], [-9.66, 3.92, 21.27], [-12.18, 3.95, 21.2], [-9.0, 0.06, 23.11], [-0.18, 7.81, 23.11], [-12.79, 3.89, 23.23], [-8.52, 4.39, 23.5], [-9.87, 6.25, 24.57], [-12.08, 5.66, 24.19], [-9.68, 2.31, 24.1], [-12.15, 2.15, 24.22], [-4.46, 3.1, 47.09], [-3.25, 5.15, 46.91], [-12.79, 3.21, 46.0], [-3.57, 3.18, 45.11], [-2.41, 5.14, 44.91], [-5.34, 3.13, 43.52], [-4.08, 5.14, 43.25], [-1.11, 3.17, 42.33], [-4.59, 3.16, 41.41], [-3.41, 5.15, 41.03], [-12.8, 5.1, 39.94], [-5.21, 5.13, 39.56], [-2.28, 3.17, 38.64], [-5.76, 3.16, 37.72], [-4.59, 5.15, 37.34], [-1.17, 5.1, 36.25], [-12.77, 3.17, 35.88], [-3.46, 3.17, 34.95], [-0.55, 5.13, 34.03], [-5.76, 5.15, 33.65], [-2.34, 5.1, 32.57], [-1.14, 3.17, 32.19], [-4.61, 3.15, 31.27], [-1.71, 5.16, 30.33], [-0.41, 3.23, 30.07], [-3.28, 5.22, 28.57], [-2.16, 3.25, 28.4], [-5.71, 3.03, 27.69], [-2.61, 5.43, 26.35], [-1.02, 3.08, 26.44], [-10.85, 1.13, 47.09], [-9.64, 3.19, 46.91], [-6.37, 1.25, 46.0], [-9.96, 1.21, 45.11], [-8.8, 3.17, 44.91], [-11.73, 1.17, 43.52], [-10.47, 3.18, 43.25], [-7.49, 1.21, 42.33], [-10.97, 1.2, 41.41], [-9.8, 3.18, 41.03], [-6.38, 3.13, 39.94], [-11.59, 3.17, 39.56], [-8.67, 1.21, 38.64], [-12.15, 1.2, 37.72], [-10.97, 3.18, 37.34], [-7.55, 3.13, 36.25], [-6.35, 1.2, 35.88], [-9.84, 1.21, 34.95], [-6.93, 3.16, 34.03], [-12.15, 3.18, 33.65], [-8.73, 3.13, 32.57], [-7.52, 1.2, 32.19], [-11.0, 1.22, 31.28], [-8.06, 3.12, 30.31], [-6.77, 1.14, 30.05], [-9.66, 3.05, 28.67], [-8.54, 1.08, 28.4], [-12.1, 1.27, 27.69], [-8.84, 3.1, 26.62], [-7.48, 1.31, 26.42], [-4.49, 7.03, 47.09], [-3.22, 1.22, 46.91], [-12.82, 7.14, 46.0], [-3.6, 7.11, 45.11], [-2.38, 1.21, 44.91], [-5.38, 7.06, 43.52], [-4.05, 1.21, 43.25], [-1.14, 7.1, 42.33], [-4.62, 7.09, 41.41], [-3.38, 1.22, 41.03], [-12.77, 1.17, 39.94], [-5.18, 1.2, 39.56], [-2.31, 7.1, 38.64], [-5.79, 7.09, 37.72], [-4.55, 1.22, 37.34], [-1.14, 1.17, 36.25], [-12.8, 7.1, 35.88], [-3.49, 7.1, 34.95], [-0.52, 1.2, 34.03], [-5.73, 1.22, 33.65], [-2.31, 1.17, 32.57], [-1.17, 7.1, 32.19], [-4.64, 7.08, 31.25], [-1.65, 1.23, 30.31], [-0.42, 7.12, 30.08], [-3.24, 1.26, 28.62], [-2.12, 7.12, 28.41], [-5.8, 7.09, 27.64], [-2.4, 1.23, 26.55], [-1.11, 7.13, 26.43], [-10.88, 5.06, 47.09], [-9.67, 7.11, 46.91], [-6.4, 5.18, 46.0], [-9.99, 5.14, 45.11], [-8.83, 7.1, 44.91], [-11.76, 5.1, 43.52], [-10.5, 7.11, 43.25], [-7.53, 5.13, 42.33], [-11.0, 5.13, 41.41], [-9.83, 7.11, 41.03], [-6.41, 7.06, 39.94], [-11.63, 7.1, 39.56], [-8.7, 5.13, 38.64], [-12.18, 5.13, 37.72], [-11.0, 7.11, 37.34], [-7.59, 7.06, 36.25], [-6.38, 5.13, 35.88], [-9.87, 5.13, 34.95], [-6.97, 7.09, 34.03], [-12.18, 7.11, 33.65], [-8.76, 7.06, 32.57], [-7.56, 5.13, 32.19], [-11.04, 5.16, 31.27], [-8.12, 7.05, 30.34], [-6.8, 5.12, 30.08], [-9.72, 6.95, 28.61], [-8.53, 5.1, 28.47], [-12.21, 5.19, 27.73], [-9.13, 6.69, 26.31], [-7.54, 5.06, 26.47]], "largest_force_eV_per_A": 0.061}, "notes_on_the_results": {"warnings": ["The comparison with measurements had no search of the whole zone, and took every spin–orbit shift from r²SCAN, so it doesn't test how the edges of Bi₂O₂Se are found here."]}, "run_times": ["structure search with the learned potential PET-MAD and D3 (216 atoms): 351 s on 16 vCPUs (Intel Xeon).", "r²SCAN+rVV10 potentials and edges of a bulk crystal in our DFT code, 2 runs (5 to 16 atoms): 5 to 14 s each on 16 vCPUs (AMD EPYC).", "HSE06 band edges of a bulk crystal in our DFT code, 2 runs (5 to 16 atoms): 6 to 9 s each on 16 vCPUs (AMD EPYC).", "r²SCAN+rVV10 relaxation of a slab in our DFT code, 3 runs (96 to 216 atoms): 97 to 462 s each on 16 vCPUs (AMD EPYC, Intel Xeon).", "r²SCAN+rVV10 single point of a slab in our DFT code, 3 runs (96 to 216 atoms): 44 to 425 s each on 16 vCPUs (AMD EPYC).", "HSE06 band edges of Ag₂ZnSiS₄, at listed points and over the zone, in our DFT code (16 atoms): 18 s on 16 vCPUs (AMD EPYC).", "HSE06 band edges of Bi₂O₂Se, at listed points and over the zone, in our DFT code (5 atoms): 14 s on 16 vCPUs (AMD EPYC).", "HSE06 band edges of Bi₂O₂Se over the zone, without and with spin–orbit coupling, each started from r²SCAN, in our DFT code (5 atoms): 34 s on 16 vCPUs (Intel Xeon)."]}